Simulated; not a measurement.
{"formula": "MgNiAl", "space_group": "Pnma", "property": "plasma frequency and Fermi velocity", "method": {"name": "r²SCAN", "program": "The DFT code and BoltzTraP2 26.3.1", "known_error": "In our tests on 28 metals, its plasma frequencies missed the measured ones by 13% in the median and were mostly too high, most of all in the magnets Fe and FeSn, at 1.7 and 2.6 times the measured."}, "notes": ["BoltzTraP2 interpolated the bands from 1304 irreducible k-points. The sums over the Fermi surface are at 300 K, without spin–orbit coupling. The plasma frequency is Drude's, unscreened. All electrons are taken to have one mean free path λ, which isn't calculated. Correlations that make electrons heavier are left out."], "structure": {"cell": {"a": 6.136, "b": 3.887, "c": 7.558}, "sites": [["Mg", "4c", 0.0304, 0.25, 0.1729], ["Ni", "4c", 0.2709, 0.25, 0.8623], ["Al", "4c", 0.1473, 0.25, 0.5519]], "relaxed_in": "r²SCAN", "starting_structure": "a guess, made by putting other elements into a known structure and scaling its cell"}, "values": {"plasma_frequency_eV": 5.61, "rms_fermi_velocity_1e5_m_per_s": 6.58, "resistivity_times_mean_free_path_1e-16_ohm_m2": 11.0, "lowest_plasma_frequency_eV": 5.07, "highest_plasma_frequency_eV": 6.05, "resistivity_times_mean_free_path_along_best_axis_1e-16_ohm_m2": 9.39, "resistivity_times_mean_free_path_along_worst_axis_1e-16_ohm_m2": 13.0}, "ground_state": {"method": "r²SCAN", "program": "dft", "energy_above_hull_meV_per_atom": 135, "magnetic_order": "none"}, "notes_on_the_results": {"notes": ["The plasma frequency is 6.05 eV along b, 5.67 along c and 5.07 along a, with a root mean square of 5.61. On their own k-mesh, these sums have 0.42 states per eV and atom at the Fermi level.", "The resistivity times λ is 9.39 × 10⁻¹⁶ Ω m² along b, 11.0 along c and 13.0 along a, with a harmonic mean of 11.0."]}, "run_times": {"this_property": ["r²SCAN single point with band energies, 7 runs (12 atoms, 240 k-points): from 8 s (bands at 320 k-points) to 25 s (bands at 1,304 k-points) on 16 vCPUs (AMD EPYC), summing to 90 s.", "BoltzTraP2, band interpolation and Boltzmann transport, 4 runs (12 atoms, 8 bands): from 9 s (84 irreducible k-points) to 19 s (1,304 irreducible k-points) on 4 vCPUs (AMD EPYC), summing to 51 s.", "Together these used 27 vCPU-minutes."]}}